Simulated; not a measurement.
{"reaction": "MoO2F2 + CH3OH → MoO2(CH3O)F + HF", "what": "Protolysis in the gas: the CH3O of CH3OH takes the place of F on Mo, and that leaves with its H.", "about": "One reaction of two uncharged molecules in the gas. The first is a precursor for atomic layer or chemical vapour deposition, a fragment of one or the product of its earlier exchanges, and the other a co-reactant, etchant, by-product or radical that it may meet. Such reactions run where doses overlap, and are only analogues of those on a surface. The reaction was listed by rule, so the same pair may react faster in another way, and its molecules may never have been made. Each is taken as a monomer, though some, such as BH3 and many of Al's, dimerise. Formulas show which atoms are joined, and no multiple bonds.", "method": {"program": "PySCF 2.15.1, in Gaussian basis sets with density fitting. Elements beyond Kr have scalar-relativistic core potentials, and lighter ones no relativity.", "search": "The learned potential OrbMol-v2 searched each molecule's shapes, conformers and spins. It sought the path from random guesses with the bonds half made, and by drawing the free molecules together, and followed each saddle down on both sides. Isomers of one complex are taken to interconvert freely.", "structures": "The lowest few forms of each molecule and the lowest path's saddles were relaxed in ωB97X-D3(BJ), in def2-TZVP with def2-SVP on C and H. So were that path's intermediates, and the reactants' complex and the deepest one where the potential binds them by over 34 kJ/mol, in one whole spin. That functional also gave the harmonic vibrations (by finite differences), the dipoles, the Mayer bond orders and the Hirshfeld charges, whose free atoms are spherical, spin-restricted Hartree–Fock ones.", "energies": "Single points on those structures in def2-TZVPD, with no counterpoise correction. ωB97M-V is the main method, and each molecule has the spin that is lowest in it. Open shells are unrestricted, and so is a singlet saddle, pair's complex or molecule with a partly filled d shell, where ωB97X-D3(BJ) finds that lower. Those states were tested for stability only in that functional, from which the others start. The d⁰ molecules of Cr, Ru and Os were tested too, unless a doubt says otherwise, but are taken as open shells only where all four functionals prefer that by 8 kJ/mol or more, since exact exchange favours it. Other singlet molecules are restricted and untested. r²SCAN has no exact exchange, and usually puts barriers too low. Spin–orbit coupling is left out, but for the levels of free O, OH and halogen atoms, which are from separate first-order PBE0 runs in our DFT code.", "CCSD(T)": "On restricted Hartree–Fock orbitals with a frozen core, in def2-TZVPP, plus MP2's change on going to def2-QZVPP. It isn't extrapolated to a complete basis. Transition metals' outer s and p shells, and the d shells of Ga to Br and In to I, are correlated in these valence bases with no counterpoise correction, which overbinds their saddles and complexes (by up to 26 kJ/mol, or 39%, in a few tests in MP2).", "thermal_terms": "Ideal gases at 1 bar, of rigid rotors with unscaled harmonic vibrations, each in one conformer. The entropy of modes under about 100 cm⁻¹ is damped by Grimme's formula. All the methods share these terms.", "rates": "Transition-state theory from the free reactants over each saddle, with Eckart's tunnelling. That is in series with their meeting, as hard spheres 5 Å across, and with the products' parting, by detailed balance with such a meeting (or for a single product, with its falling apart at kT/h). They're forward rates, in the limit of high pressure, with any complex in a steady state. An error of 10 kJ/mol changes one eightfold at 300 °C. The shared entropies' error can be tenfold too, and isn't in the spread."}, "known_errors": ["Against measurements on small molecules, ωB97M-V missed three of our five marks. Its reaction enthalpies are off by 7 kJ/mol on average (8%) in 27 cases with no transition metal, which passed, and by 20 (24%) in 14 with one, which missed. Its 16 rates of abstraction are off threefold on average, which passed. Its 12 other rates are off twentyfold, and their changes between like cases by 106%, which missed. The worst are its only two of transition metals: Ti(NMe2)4 with NH3 is ten million times too slow, for no known reason, and Fe(CO)4 with H2, which changes spin, 20,000 times too fast. Its 20 activation energies are off by 7 kJ/mol (42%), which missed. In that order CCSD(T), which lacks that Ti case, is off by 6%, 16%, elevenfold, eightfold and 21%. Four more cases have no calculated rate. Nearly all the rates are of silanes and germanes, and none is of Mo, W, Ru, Rh or Ir, nor of an exchange between centres, a silylation, an addition to an oxo or a transfer of O.", "In 47 random cases with a rate, most of them small, a separate search from other random starts gave one over ten times higher in 1 (2%), by 300,000 times, and over ten times lower in 2.", "DFT refines only the potential's lowest saddle for a stage, unless that fails. "], "molecules": {"MoO2F2": {"spin": "singlet", "reacting_bonds": ["Mo–F 1.84 Å, order 0.82"], "charges_e": ["Mo +1.10"], "dipole_D": 0.82, "symmetry_number": 2}, "CH3OH": {"spin": "singlet", "reacting_bonds": ["H–O 0.96 Å, order 0.98"], "dipole_D": 1.78, "symmetry_number": 1}, "MoO2(CH3O)F": {"spin": "singlet", "reacting_bonds": ["Mo–O 1.84 Å, order 0.93"], "charges_e": ["Mo +1.04"], "dipole_D": 3.67, "symmetry_number": 1}, "HF": {"spin": "singlet", "reacting_bonds": ["H–F 0.93 Å, order 0.97"], "dipole_D": 1.9, "symmetry_number": 1}}, "reaction_enthalpy_at_298_K_kJ_mol": {"ωB97M-V": 6.4, "PW6B95-D3(BJ)": 2.7, "PBE0-D3(BJ)": 2.1, "r²SCAN-D4": 6.3, "CCSD(T)": -1.7, "range": "8.1 kJ/mol, of values near zero", "signs": "too near zero to tell"}, "of_which_zero_point_kJ_mol": -6.2, "reaction_entropy_at_298_K_J_mol_K": -5.6, "ωB97M-V_reaction_free_energy_at_1_bar_kJ_mol": {"100 °C": 9.1, "200 °C": 10.3, "300 °C": 11.5, "400 °C": 12.7}, "paths": [{"whole_spin": "singlet", "tries": 192, "path": "The lowest found. A lower one may exist.", "stages": [{"saddle_between": "the reactants' complex and the products' complex, by descents in DFT", "imaginary_mode_cm-1": "495i", "enthalpy_over_the_free_reactants_at_298_K_kJ_mol": {"ωB97M-V": 7.7, "PW6B95-D3(BJ)": 10.2, "PBE0-D3(BJ)": 4.7, "r²SCAN-D4": -2.4, "CCSD(T)": -1.7, "range": "12.6 kJ/mol, of values near zero", "signs": "differ"}, "of_which_zero_point_kJ_mol": -3.8, "entropy_at_298_K_J_mol_K": -159.5, "parting": ["Mo–F 2.23 Å, order 0.36", "H–O 1.24 Å, order 0.40"], "forming": ["Mo–O 2.01 Å, order 0.60", "H–F 1.11 Å, order 0.54"], "charge_on_the_first_reactants_atoms_e": -0.09, "structure_Å": "Mo 0.00 0.00 0.00; F -0.89 0.69 1.46; F -1.95 0.46 -0.97; O 1.05 1.14 -0.58; O 0.94 -1.19 0.68; C -0.44 -2.54 -1.74; H 0.55 -2.87 -1.39; H -1.23 -3.05 -1.18; H -0.54 -2.77 -2.81; O -0.54 -1.12 -1.57; H -1.56 -0.41 -1.54"}], "lowest_complexes_found": [{"what": "the reactants' complex", "enthalpy_over_the_free_reactants_at_298_K_kJ_mol": {"ωB97M-V": -60.5, "PW6B95-D3(BJ)": -56.3, "PBE0-D3(BJ)": -55.2, "r²SCAN-D4": -61.9, "range": "6.7 kJ/mol, 11% of their mean size", "signs": "agree"}, "entropy_at_298_K_J_mol_K": -154.3, "parting": ["Mo–F 1.89 Å, order 0.73", "H–O 0.97 Å, order 0.94"], "forming": ["Mo–O 2.26 Å, order 0.31", "H–F 2.33 Å, order 0.00"], "charge_on_the_first_reactants_atoms_e": -0.23}]}], "rates": {"°C": [100, 200, 300, 400], "log10_rate_constant_cm3_per_molecule_and_s": {"ωB97M-V": [-15.8, -15.5, -15.3, -15.1], "PW6B95-D3(BJ)": [-16.2, -15.8, -15.5, -15.3], "PBE0-D3(BJ)": [-15.4, -15.2, -15.0, -14.9], "r²SCAN-D4": [-14.5, -14.5, -14.4, -14.4], "CCSD(T)": [-14.6, -14.5, -14.5, -14.4], "range": [1.7, 1.3, 1.1, 0.9]}, "ωB97M-V_log10_chance_per_collision": [-6.5, -6.2, -6.0, -5.9], "ωB97M-V_limited_at_300_°C_by": "a saddle", "ωB97M-V_tunnelling_factor_at_the_highest_saddle": [1.2, 1.1, 1.1, 1.1]}, "run_times": ["search over shapes, conformers and spins, with the learned potential OrbMol-v2, 4 runs (2 to 9 atoms): 12 to 34 s each on 4 vCPUs (AMD EPYC).", "ωB97X-D3(BJ) relaxations and vibrations, and single points in four functionals, in PySCF, 2 runs (5 to 9 atoms): 117 to 243 s each on 8 vCPUs (AMD EPYC).", "ωB97X-D3(BJ) relaxations and vibrations, and single points in four functionals, in PySCF, 2 runs (2 to 6 atoms): 10 to 31 s each on 4 vCPUs (AMD EPYC).", "search for a reaction's path, with the learned potential OrbMol-v2, 2 runs (11 atoms): 153 to 433 s each on 16 vCPUs (AMD EPYC, Intel Xeon).", "ωB97X-D3(BJ) saddle search and vibrations, and single points in four functionals, in PySCF (11 atoms): 1,517 s on 8 vCPUs (AMD EPYC).", "ωB97X-D3(BJ) relaxation of a complex, its vibrations, and single points in four functionals, in PySCF (11 atoms): 812 s on 8 vCPUs (AMD EPYC).", "CCSD(T) in a triple-zeta basis, and MP2 in that and a quadruple-zeta one, in PySCF, 2 runs (9 to 11 atoms): 623 to 2,687 s each on 16 vCPUs (AMD EPYC).", "CCSD(T) in a triple-zeta basis, and MP2 in that and a quadruple-zeta one, in PySCF (5 atoms): 209 s on 8 vCPUs (AMD EPYC).", "CCSD(T) in a triple-zeta basis, and MP2 in that and a quadruple-zeta one, in PySCF, 2 runs (2 to 6 atoms): 4 to 21 s each on 4 vCPUs (AMD EPYC)."]}